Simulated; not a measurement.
{"series": "Adsorption of the methylchlorosilanes on fluorinated rutile TiO₂(110), with 5.2 terminal F and 5.2 bridging F per nm²", "what_changes": "the number of Cl", "about": "These values are gathered from the members' own records, and the series may have further members that aren't given here. A pair of members is compared in the methods that have both. The methods disagree on it if two put it in opposite orders, each by more than any stated margin, and it's otherwise too close to tell if one is within that margin. Signs are counted likewise. A percentage is null where the mean size is within the margin. Agreement between methods doesn't show that they're right.", "quantities": [{"quantity": "adsorption energy, in eV", "methods_and_checks": ["Plane-wave PAW DFT, with one adsorbate in a periodic slab's cell. A learned potential proposed the poses, r²SCAN+rVV10 relaxed the best, and the other functionals took its lowest structure, which they relaxed again on metals and left as it was elsewhere, so another form may be lower in them. Each value is for the lowest structure found in which the adsorbate stays whole, counted from the clean slab and the free adsorbate, and is negative for binding. A member that reacted in every start, or in effect in its lowest structure, is missing. Reactions weren't searched for and no barrier was calculated, so a member with no remark on a lower product may be only metastable too. Members can also differ in their cell, as each one's coverage shows, and unlike surfaces in their slab's thickness and in how fully they're ended."], "members": [{"member": "SiMe4", "note": "0.9 per nm²; no bond to the surface; counted from a metastable form of the clean slab; its class is unchecked against measurements", "r²SCAN+rVV10": -0.36, "rev-vdW-DF2": -0.28, "RPBE-D3": -0.38, "HSE06-D3": -0.46, "ωB97M-V": -0.38}, {"member": "SiMe3Cl", "note": "0.9 per nm²; no bond to the surface; counted from a metastable form of the clean slab; its class is unchecked against measurements", "r²SCAN+rVV10": -0.38, "rev-vdW-DF2": -0.3, "RPBE-D3": -0.37, "HSE06-D3": -0.49, "ωB97M-V": -0.41}, {"member": "SiCl4", "note": "0.9 per nm²; no bond to the surface; counted from a metastable form of the clean slab; its class is unchecked against measurements", "r²SCAN+rVV10": -0.38, "rev-vdW-DF2": -0.3, "RPBE-D3": -0.36, "HSE06-D3": -0.53, "ωB97M-V": -0.4}], "agreement": {"margin": 0.05, "all methods": {"on_each_member's_sign": {"agree": 3, "disagree": 0}, "on_each_pair's_order": {"agree": 0, "disagree": 0, "too_close_to_tell": 3}}, "rev-vdW-DF2 against r²SCAN+rVV10": {"on_each_member's_sign": {"agree": 3, "disagree": 0}, "on_each_pair's_order": {"agree": 0, "disagree": 0, "too_close_to_tell": 3}, "mean_difference": 0.08, "mean_absolute_difference_as_percent_of_the_mean_size": 21.4, "mean_absolute_difference_in_changes_between_members_as_percent_of_their_mean_size": null}, "RPBE-D3 against r²SCAN+rVV10": {"on_each_member's_sign": {"agree": 3, "disagree": 0}, "on_each_pair's_order": {"agree": 0, "disagree": 0, "too_close_to_tell": 3}, "mean_difference": 0.00333, "mean_absolute_difference_as_percent_of_the_mean_size": 4.5, "mean_absolute_difference_in_changes_between_members_as_percent_of_their_mean_size": null}, "HSE06-D3 against r²SCAN+rVV10": {"on_each_member's_sign": {"agree": 3, "disagree": 0}, "on_each_pair's_order": {"agree": 0, "disagree": 0, "too_close_to_tell": 3}, "mean_difference": -0.12, "mean_absolute_difference_as_percent_of_the_mean_size": 32.1, "mean_absolute_difference_in_changes_between_members_as_percent_of_their_mean_size": null}, "ωB97M-V against r²SCAN+rVV10": {"on_each_member's_sign": {"agree": 3, "disagree": 0}, "on_each_pair's_order": {"agree": 0, "disagree": 0, "too_close_to_tell": 3}, "mean_difference": -0.0233, "mean_absolute_difference_as_percent_of_the_mean_size": 6.2, "mean_absolute_difference_in_changes_between_members_as_percent_of_their_mean_size": null}}}]}